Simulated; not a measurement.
{"reaction": "SiH2(CH3)(N(CH3)2) + H2 → SiH3N(CH3)2 + CH4", "what": "Hydrogenolysis in the gas: one H of H2 takes the place of CH3 on Si, and that leaves with the other.", "about": "One reaction of two uncharged molecules in the gas. The first is a precursor for atomic layer or chemical vapour deposition, a fragment of one or the product of its earlier exchanges, and the other a co-reactant, etchant, by-product or radical that it may meet. Such reactions run where doses overlap, and are only analogues of those on a surface. The reaction was listed by rule, so the same pair may react faster in another way, and its molecules may never have been made. Each is taken as a monomer, though some, such as BH3 and many of Al's, dimerise. Formulas show which atoms are joined, and no multiple bonds.", "method": {"program": "PySCF 2.15.1, in Gaussian basis sets with density fitting. Elements beyond Kr have scalar-relativistic core potentials, and lighter ones no relativity.", "search": "The learned potential OrbMol-v2 searched each molecule's shapes, conformers and spins. It sought the path from random guesses with the bonds half made, and by drawing the free molecules together, and followed each saddle down on both sides. Isomers of one complex are taken to interconvert freely.", "structures": "The lowest few forms of each molecule and the lowest path's saddles were relaxed in ωB97X-D3(BJ), in def2-TZVP with def2-SVP on C and H. So were that path's intermediates, and the reactants' complex and the deepest one where the potential binds them by over 34 kJ/mol, in one whole spin. That functional also gave the harmonic vibrations (by finite differences), the dipoles, the Mayer bond orders and the Hirshfeld charges, whose free atoms are spherical, spin-restricted Hartree–Fock ones.", "energies": "Single points on those structures in def2-TZVPD, with no counterpoise correction. ωB97M-V is the main method, and each molecule has the spin that is lowest in it. Open shells are unrestricted, and so is a singlet saddle, pair's complex or molecule with a partly filled d shell, where ωB97X-D3(BJ) finds that lower. Those states were tested for stability only in that functional, from which the others start. The d⁰ molecules of Cr, Ru and Os were tested too, unless a doubt says otherwise, but are taken as open shells only where all four functionals prefer that by 8 kJ/mol or more, since exact exchange favours it. Other singlet molecules are restricted and untested. r²SCAN has no exact exchange, and usually puts barriers too low. Spin–orbit coupling is left out, but for the levels of free O, OH and halogen atoms, which are from separate first-order PBE0 runs in our DFT code.", "CCSD(T)": "On restricted Hartree–Fock orbitals with a frozen core, in def2-TZVPP, plus MP2's change on going to def2-QZVPP. It isn't extrapolated to a complete basis. Transition metals' outer s and p shells, and the d shells of Ga to Br and In to I, are correlated in these valence bases with no counterpoise correction, which overbinds their saddles and complexes (by up to 26 kJ/mol, or 39%, in a few tests in MP2).", "thermal_terms": "Ideal gases at 1 bar, of rigid rotors with unscaled harmonic vibrations, each in one conformer. The entropy of modes under about 100 cm⁻¹ is damped by Grimme's formula. All the methods share these terms.", "rates": "Transition-state theory from the free reactants over each saddle, with Eckart's tunnelling. That is in series with their meeting, as hard spheres 5 Å across, and with the products' parting, by detailed balance with such a meeting (or for a single product, with its falling apart at kT/h). They're forward rates, in the limit of high pressure, with any complex in a steady state. An error of 10 kJ/mol changes one eightfold at 300 °C. The shared entropies' error can be tenfold too, and isn't in the spread."}, "known_errors": ["Against measurements on small molecules, ωB97M-V missed three of our five marks. Its reaction enthalpies are off by 7 kJ/mol on average (8%) in 27 cases with no transition metal, which passed, and by 20 (24%) in 14 with one, which missed. Its 16 rates of abstraction are off threefold on average, which passed. Its 12 other rates are off twentyfold, and their changes between like cases by 106%, which missed. The worst are its only two of transition metals: Ti(NMe2)4 with NH3 is ten million times too slow, for no known reason, and Fe(CO)4 with H2, which changes spin, 20,000 times too fast. Its 20 activation energies are off by 7 kJ/mol (42%), which missed. In that order CCSD(T), which lacks that Ti case, is off by 6%, 16%, elevenfold, eightfold and 21%. Four more cases have no calculated rate. Nearly all the rates are of silanes and germanes, and none is of Mo, W, Ru, Rh or Ir, nor of an exchange between centres, a silylation, an addition to an oxo or a transfer of O.", "In 47 random cases with a rate, most of them small, a separate search from other random starts gave one over ten times higher in 1 (2%), by 300,000 times, and over ten times lower in 2.", "DFT refines only the potential's lowest saddle for a stage, unless that fails. "], "molecules": {"SiH2(CH3)(N(CH3)2)": {"spin": "singlet", "reacting_bonds": ["Si–C 1.87 Å, order 1.10"], "charges_e": ["Si +0.36"], "dipole_D": 1.14, "symmetry_number": 1}, "H2": {"spin": "singlet", "reacting_bonds": ["H–H 0.76 Å, order 1.00"], "dipole_D": 0.0, "symmetry_number": 2}, "SiH3N(CH3)2": {"spin": "singlet", "reacting_bonds": ["Si–H 1.49 Å, order 0.95"], "charges_e": ["Si +0.34"], "dipole_D": 1.06, "symmetry_number": 1}, "CH4": {"spin": "singlet", "reacting_bonds": ["H–C 1.10 Å, order 1.00"], "dipole_D": 0.0, "symmetry_number": 12}}, "reaction_enthalpy_at_298_K_kJ_mol": {"ωB97M-V": -10.1, "PW6B95-D3(BJ)": -13.1, "PBE0-D3(BJ)": -10.8, "r²SCAN-D4": -8.6, "CCSD(T)": -11.3, "range": "4.5 kJ/mol, 42% of their mean size", "signs": "agree"}, "of_which_zero_point_kJ_mol": 15.1, "reaction_entropy_at_298_K_J_mol_K": 22.5, "ωB97M-V_reaction_free_energy_at_1_bar_kJ_mol": {"100 °C": -18.7, "200 °C": -20.9, "300 °C": -22.7, "400 °C": -24.2}, "paths": [{"whole_spin": "singlet", "tries": 160, "path": "The lowest found. A lower one may exist.", "stages": [{"saddle_between": "the reactants' complex and the products' complex, by descents on the potential, whose saddle is like this one", "imaginary_mode_cm-1": "1537i", "enthalpy_over_the_free_reactants_at_298_K_kJ_mol": {"ωB97M-V": 272.6, "PW6B95-D3(BJ)": 263.9, "PBE0-D3(BJ)": 251.3, "r²SCAN-D4": 252.5, "CCSD(T)": 277.5, "range": "26.2 kJ/mol, 10% of their mean size", "signs": "agree"}, "of_which_zero_point_kJ_mol": 15.0, "entropy_at_298_K_J_mol_K": -123.5, "parting": ["Si–C 2.16 Å, order 0.59", "H–H 1.10 Å, order 0.35"], "forming": ["Si–H 1.72 Å, order 0.43", "H–C 1.38 Å, order 0.36"], "other_bonds_between_the_two": ["Si–H 1.64 Å, order 0.28"], "charge_on_the_first_reactants_atoms_e": 0.01, "structure_Å": "C 0.00 0.00 0.00; H -0.33 0.85 -0.62; H 0.88 0.32 0.58; H -0.82 -0.27 0.68; Si 0.58 -2.02 -0.49; H 0.74 -2.22 1.00; H -0.73 -2.67 -0.79; N 2.12 -2.61 -0.95; C 3.10 -3.06 0.02; H 4.06 -2.52 -0.10; H 2.73 -2.88 1.04; H 3.31 -4.14 -0.08; C 2.58 -2.80 -2.32; H 3.51 -2.23 -2.50; H 2.79 -3.86 -2.52; H 1.82 -2.44 -3.03; H 0.48 -1.28 -2.04; H 0.25 -0.59 -1.22"}]}], "rates": {"°C": [100, 200, 300, 400], "log10_rate_constant_cm3_per_molecule_and_s": {"ωB97M-V": [-50.0, -42.3, -37.1, -33.4], "PW6B95-D3(BJ)": [-48.8, -41.3, -36.3, -32.8], "PBE0-D3(BJ)": [-47.1, -40.0, -35.2, -31.8], "r²SCAN-D4": [-47.2, -40.1, -35.3, -31.9], "CCSD(T)": [-50.7, -42.8, -37.6, -33.8], "range": [3.6, 2.8, 2.4, 2.0]}, "ωB97M-V_log10_chance_per_collision": [-41.2, -33.5, -28.4, -24.8], "ωB97M-V_limited_at_300_°C_by": "a saddle", "ωB97M-V_tunnelling_factor_at_the_highest_saddle": [9.7, 3.1, 2.0, 1.6]}, "run_times": ["search over shapes, conformers and spins, with the learned potential OrbMol-v2, 4 runs (2 to 16 atoms): 9 to 32 s each on 4 vCPUs (AMD EPYC, Intel Xeon).", "ωB97X-D3(BJ) relaxations and vibrations, and single points in four functionals, in PySCF (16 atoms): 295 s on 8 vCPUs (AMD EPYC).", "ωB97X-D3(BJ) relaxations and vibrations, and single points in four functionals, in PySCF, 3 runs (2 to 13 atoms): 8 to 245 s each on 4 vCPUs (AMD EPYC).", "search for a reaction's path, with the learned potential OrbMol-v2, 2 runs (18 atoms): 535 to 642 s each on 16 vCPUs (AMD EPYC).", "ωB97X-D3(BJ) saddle search and vibrations, and single points in four functionals, in PySCF (18 atoms): 509 s on 8 vCPUs (Intel Xeon).", "CCSD(T) in a triple-zeta basis, and MP2 in that and a quadruple-zeta one, in PySCF, 2 runs (16 to 18 atoms): 469 to 1,231 s each on 16 vCPUs (AMD EPYC).", "CCSD(T) in a triple-zeta basis, and MP2 in that and a quadruple-zeta one, in PySCF, 2 runs (2 to 5 atoms): 4 to 7 s each on 4 vCPUs (AMD EPYC).", "CCSD(T) in a triple-zeta basis, and MP2 in that and a quadruple-zeta one, in PySCF (13 atoms): 349 s on 8 vCPUs (AMD EPYC)."]}